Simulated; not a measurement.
{"material": "I-42m V₃S(110) on Pm-3m KMgH₃(110)", "family": "metals on semiconductors and insulators", "design": {"substrate": "KMgH3", "film": "V3S", "fit": 1}, "method": "One abrupt interface between two stoichiometric slabs in vacuum, at 0 K, with the film strained to the substrate. Indices are on the axes of each space group's standard setting. Each crystal was relaxed beforehand in r²SCAN+rVV10 in VASP. The learned potential PET-MAD ranked its faces and endings, and with D3 chose the arrangement, and but for magnetic metals and some other magnets set the film's thinning and inner displacements and each slab's far face, which DFT holds as they are. r²SCAN+rVV10 in our DFT code (PAW, 480 eV, dipole correction) relaxed up to 6 Å on each side of the interface, and the same atoms of each slab alone, for up to three pairs of endings. The values are those of the pair with the highest work of separation less the cost of its two cuts, which is the potential's less what the bare slabs gain in DFT. Band edges are those of the unstrained bulk crystals in HSE06, plus any spin–orbit shift from r²SCAN in VASP, lined up by the atoms' potentials in each slab's middle, and followed to the interface along any field there.", "check_against_measurements": {"summary": "The barriers were compared with published measurements on 249 pairs, whatever face was measured and with a pair's two barriers related by its measured gap, and were 0.45 eV off for electrons and 0.53 for holes (root mean square), with the largest misses on wide gaps. Their differences between two substrates under one metal beat predicting none, though for electrons only narrowly without the gaps of over 5 eV, but those between two metals on one substrate didn't: they were 0.44 eV off against 0.38, though 70% of those measured at 0.2 eV or more had the right sign. The works were compared with those of 62 pairs, mostly from liquid drops on ceramics or glass and then raised by 28% (the median by which the solid metals' calculated surface energies exceed their liquids' measured surface tensions), and were 0.76 J/m² too high on average, most of all on nitrides, SiC and diamond, and their differences were worse than predicting none (1.04 against 0.54 J/m²). The dipole is unchecked. Where two metals' barriers were calculated to differ by 0.65 eV or more, the measured difference was typically a third of that, so a ranking of metals is the calculation's, and may not hold in real contacts. The 25 electron barriers that were calculated at 0.6 eV or less, with 1.5 eV or more for holes, were 0.5 eV too low on average. About a fifth of the library was added after this comparison: most of its magnets, ordered alloys and semimetals, every crystal of over 24 atoms, and those with Pr, Nd or a noble gas. Eleven electron barriers with those metals, seven of them Cr's, were then 0.77 eV off, or 0.43 without Cr on BN, which was 2.2 eV too low. Three more were stopped unfinished.", "properties": {"electron barrier": {"bar": "missed, with an error in a change of substrate of 0.63 eV, against a bar of 0.40 and 1.31 for predicting no change", "least_change_taken_as_resolved": "0.65 eV"}, "hole barrier": {"bar": "missed, with an error in a change of substrate of 0.80 eV, against a bar of 0.40 and 1.71 for predicting no change", "least_change_taken_as_resolved": "0.8 eV"}}, "failed": {"a barrier's change between two metals on one substrate": "an error of 0.44 eV, against a bar of 0.40 and 0.38 for predicting no change", "work of separation": "an error in a change of 1.04 J/m², against a bar of 0.45 and 0.54 for predicting no change"}}, "known_limit": "Against measurements of liquid metals on crystals with a gap, this method's works of separation did worse than predicting no change. They are those of ideal, clean faces, and can be many times the measured ones, above all on diamond, SiC and nitrides.", "warnings": ["Nothing tests how far the two crystals would react in time, or whether this interface could be grown. Other faces, endings or oxygen contents can give very different values."], "caution": "Some of these results are doubtful; see the notes after them.", "substrate": {"formula": "KMgH3", "space_group": "Pm-3m", "lattice_lengths_A": [3.974, 3.974, 3.974], "face": "(110)", "cells_in_the_ending": 1, "outer_planes_before_relaxing": "H, KMgH at 1.4 Å, H₂ at 2.8 Å (the cut goes through a plane of H₂, and leaves it partly filled, with H)", "on_the_relaxed_bare_face": "each element's outermost atom lies at a depth of 0.0 Å for H, 1.0 Å for K and 1.3 Å for Mg", "hse06_gap_eV": 3.62, "r2scan_rvv10_gap_without_spin_orbit_coupling_eV": 3.22, "spin_orbit_coupling_included": false, "bare_ionisation_energy_eV": 6.0, "bare_electron_affinity_eV": 2.38}, "film": {"formula": "V3S", "space_group": "I-42m", "lattice_lengths_A": [9.382, 9.382, 4.521], "face": "(110)", "cells_in_the_ending": 1, "outer_planes_before_relaxing": "V₃, S₂ at 0.7 Å, V at 1.4 Å, V₄ at 2.7 Å", "on_the_relaxed_bare_face": "each element's outermost atom lies at a depth of 0.0 Å for V and 0.0 Å for S", "note": "The lattice lengths are the unstrained crystal's, and the bare levels the strained film's.", "bare_work_function_eV": 3.63}, "fit": "3 cells of V₃S(110) on 4 of KMgH₃(110), with [1-11] along [1-11], in 89.3 Å² and 236 atoms; the film is strained by +1.5% and −2.2% in the plane and +0.1% along its normal", "values": {"electron_barrier_eV": 0.51, "hole_barrier_eV": 3.11, "work_of_separation_J_per_m2": 1.4, "shortest_distance_across_A": 1.73, "interface_dipole_eV": 0.74}, "standard_errors": {}, "definitions": {"electron_barrier_eV": "The substrate's conduction edge less the Fermi level.", "hole_barrier_eV": "The Fermi level less the substrate's valence edge.", "work_of_separation_J_per_m2": "The energy to part the interface into two relaxed slabs, with the film still strained.", "shortest_distance_across_A": "The shortest distance between an atom of the substrate and one of the film.", "interface_dipole_eV": "How far joining raises the film's levels against the substrate's, from where a common vacuum level puts them."}, "search": ["the learned potential PET-MAD, with D3's dispersion, relaxed 32 placings, and has a work of separation of 1.67 J/m² for this one", "KMgH₃ ends, before relaxing and in one cell of its face, in H, KMgH at 1.4 Å, H₂ at 2.8 Å (the cut goes through a plane of H₂, and leaves it partly filled, with H)", "V₃S ends, before relaxing and in one cell of its face, in V₃, S₂ at 0.7 Å, V at 1.4 Å, V₄ at 2.7 Å"], "other_endings": [], "bonding": "shortest distance across 1.73 Å (V–H, the film's atom first); contacts within 1.17 times their covalent radii and 0.7 Å of both atoms' shortest: V–H 10.1 per nm² at 1.73–1.97 Å, S–Mg 1.1 per nm² at 2.73 Å, V–K 3.4 per nm² at 3.07–3.62 Å, S–K 3.4 per nm² at 3.14–3.38 Å, V–Mg 1.1 per nm² at 3.23 Å", "structure": {"cell_A": [[3.974, 5.619, 0.0], [-11.921, 5.619, 0.0], [0.0, 0.0, 46.08]], "symbols": "H K Mg H H H K Mg H H H K Mg H H H K Mg H H H K Mg H H H K Mg H H H K Mg H H H K Mg H H H K Mg H H H K Mg H H H K Mg H H H K Mg H H H K Mg H H H K Mg H H H K Mg H H H K Mg H H H K Mg H H H K Mg H H H K Mg H H H K Mg H H H K Mg H H H K Mg H H H K Mg H H H K Mg H H H K Mg H H H K Mg H H H K Mg H H H K Mg H H V V V S S V V V V V V S S V V V V V V S S V V V V V V S S V V V V V V S S V V V V V V S S V V V V V V S S V V V V V V S S V V V V V V S S V V V V V V S S V V V V V V S S V V V V V V S S V V V", "substrate_atoms": 140, "positions_from_the_learned_potential_A": [[-5.96, 9.73, 7.04], [-7.95, 5.52, 8.06], [-5.96, 8.53, 8.4], [-7.95, 8.25, 8.39], [-5.96, 6.94, 9.58], [-5.96, 9.78, 9.81], [-7.95, 8.4, 11.11], [-5.96, 5.61, 11.07], [-7.95, 5.62, 11.09], [-5.96, 9.83, 12.49], [-5.96, 7.02, 12.49], [-7.95, 5.62, 13.9], [-5.96, 8.43, 13.9], [-7.95, 8.43, 13.9], [-5.96, 7.02, 15.3], [-5.96, 9.83, 15.3], [-7.95, 8.43, 16.71], [-5.96, 5.62, 16.71], [-7.95, 5.62, 16.71], [-5.96, 9.83, 18.11], [-5.96, 7.02, 18.11], [-7.95, 5.62, 19.52], [-5.96, 8.43, 19.52], [-7.95, 8.43, 19.52], [-5.95, 7.03, 20.92], [-5.97, 9.85, 20.89], [-7.94, 8.43, 22.25], [-5.97, 5.62, 22.26], [-7.95, 5.64, 22.29], [-5.93, 9.83, 23.58], [-6.0, 7.0, 23.67], [-7.94, 5.76, 24.99], [-5.88, 8.45, 24.98], [-7.9, 8.46, 24.89], [-5.65, 9.99, 26.04], [-5.96, 4.11, 7.04], [-3.98, 5.52, 8.06], [-5.96, 2.91, 8.4], [-3.98, 8.25, 8.39], [-1.99, 6.94, 9.58], [-5.96, 4.16, 9.81], [-3.98, 8.4, 11.11], [-1.99, 5.61, 11.07], [-3.98, 5.62, 11.09], [-5.96, 4.21, 12.49], [-1.99, 7.02, 12.49], [-3.97, 5.62, 13.9], [-1.99, 8.43, 13.9], [-3.97, 8.43, 13.9], [-1.99, 7.02, 15.3], [-5.96, 4.21, 15.3], [-3.97, 8.43, 16.71], [-1.99, 5.62, 16.71], [-3.97, 5.62, 16.71], [-5.96, 4.21, 18.11], [-1.99, 7.02, 18.11], [-3.97, 5.62, 19.52], [-1.99, 8.43, 19.52], [-3.97, 8.43, 19.52], [-1.96, 7.04, 20.98], [-5.94, 4.2, 20.95], [-3.95, 8.43, 22.24], [-1.96, 5.63, 22.34], [-3.94, 5.61, 22.35], [-5.96, 4.23, 23.8], [-1.87, 7.0, 23.91], [-4.1, 5.71, 24.9], [-2.19, 8.5, 25.27], [-3.99, 8.23, 24.74], [-7.52, 3.77, 26.58], [1.99, 4.11, 7.04], [-7.95, 11.14, 8.06], [1.99, 2.91, 8.4], [-0.0, 2.63, 8.39], [-9.94, 6.94, 9.58], [1.98, 4.16, 9.81], [-0.0, 2.78, 11.11], [-9.93, 5.61, 11.07], [-0.0, 0.01, 11.09], [1.99, 4.21, 12.49], [-9.93, 7.02, 12.49], [0.0, 0.0, 13.9], [1.99, 2.81, 13.9], [0.0, 2.81, 13.9], [-9.93, 7.02, 15.3], [1.99, 4.21, 15.3], [0.0, 2.81, 16.71], [-9.93, 5.62, 16.71], [0.0, 0.0, 16.71], [1.99, 4.21, 18.11], [-9.93, 7.02, 18.11], [0.0, 0.0, 19.52], [1.99, 2.81, 19.52], [0.0, 2.81, 19.52], [-9.95, 7.04, 20.94], [1.97, 4.21, 20.98], [-0.02, 2.79, 22.32], [-9.92, 5.61, 22.24], [3.94, 5.63, 22.36], [1.89, 4.25, 23.87], [-9.97, 7.05, 23.74], [-7.75, 11.1, 24.98], [-9.81, 8.42, 25.09], [-0.05, 2.65, 25.63], [-10.11, 7.19, 26.58], [-1.99, 4.11, 7.04], [-0.0, 5.52, 8.06], [-1.99, 2.91, 8.4], [-3.98, 2.63, 8.39], [-1.99, 1.32, 9.58], [-1.99, 4.16, 9.81], [-3.98, 2.78, 11.11], [1.99, 5.61, 11.07], [-0.0, 5.62, 11.09], [-1.99, 4.21, 12.49], [-1.99, 1.4, 12.49], [0.0, 5.62, 13.9], [-1.99, 2.81, 13.9], [-3.97, 2.81, 13.9], [-1.99, 1.4, 15.3], [-1.99, 4.21, 15.3], [-3.97, 2.81, 16.71], [1.99, 5.62, 16.71], [0.0, 5.62, 16.71], [-1.99, 4.21, 18.11], [-1.99, 1.4, 18.11], [0.0, 5.62, 19.52], [-1.99, 2.81, 19.52], [-3.97, 2.81, 19.52], [-2.01, 1.42, 21.0], [-1.97, 4.21, 20.99], [-3.98, 2.82, 22.36], [1.97, 5.62, 22.34], [0.01, 5.62, 22.43], [-1.95, 4.17, 23.86], [-2.04, 1.41, 23.96], [0.01, 5.58, 25.18], [-1.99, 2.84, 25.3], [-4.08, 2.87, 25.68], [-2.65, 4.38, 26.43], [-3.97, 7.3, 39.04], [-1.49, 7.88, 38.75], [-5.34, 5.16, 38.75], [-7.24, 3.85, 38.91], [-3.6, 3.61, 38.91], [-2.77, 5.6, 37.93], [-3.08, 8.13, 36.69], [-5.05, 6.73, 36.69], [-0.63, 6.99, 36.68], [-4.78, 4.04, 36.68], [-2.8, 5.64, 35.47], [-3.61, 3.57, 34.74], [-7.2, 3.86, 34.75], [-5.29, 5.17, 34.33], [-1.54, 7.85, 34.33], [-4.07, 7.45, 34.05], [-2.74, 5.59, 32.73], [-6.81, 4.12, 32.43], [-3.91, 3.3, 32.41], [-1.9, 7.62, 32.08], [-4.92, 5.41, 31.94], [-4.08, 7.51, 31.28], [-1.66, 6.3, 30.17], [-3.65, 4.92, 30.03], [-5.76, 3.31, 30.18], [-6.07, 5.98, 29.98], [-3.93, 7.59, 28.88], [-4.78, 5.65, 27.9], [-1.69, 7.66, 28.12], [-3.86, 3.45, 27.48], [-6.54, 4.21, 27.94], [-2.49, 5.54, 27.78], [-10.59, 5.42, 39.04], [-8.11, 6.0, 38.75], [-7.99, 8.9, 38.75], [-9.89, 7.6, 38.91], [-6.25, 7.36, 38.91], [-5.42, 9.35, 37.93], [-9.7, 6.26, 36.69], [-7.7, 10.48, 36.69], [-7.25, 5.11, 36.68], [-7.43, 7.79, 36.68], [-5.45, 9.39, 35.47], [-6.26, 7.31, 34.74], [-9.84, 7.6, 34.75], [-7.94, 8.92, 34.33], [-8.16, 5.98, 34.33], [-10.69, 5.58, 34.05], [-5.39, 9.33, 32.73], [-9.46, 7.86, 32.44], [-6.56, 7.05, 32.41], [-8.51, 5.74, 32.07], [-7.57, 9.16, 31.96], [-10.7, 5.65, 31.27], [-8.27, 4.42, 30.14], [-6.26, 8.7, 30.04], [-8.44, 7.11, 30.23], [-8.68, 9.74, 30.01], [-10.53, 5.73, 28.85], [-7.41, 9.38, 27.92], [-8.24, 5.87, 28.24], [-6.45, 7.25, 27.9], [-9.24, 7.97, 27.95], [-5.11, 9.41, 27.58], [-1.32, 3.55, 39.04], [1.16, 4.13, 38.75], [-2.69, 1.41, 38.75], [-0.62, 5.73, 38.91], [3.02, 5.49, 38.91], [-0.12, 1.85, 37.93], [-0.43, 4.39, 36.69], [-2.4, 2.99, 36.69], [2.02, 3.24, 36.68], [1.84, 5.91, 36.68], [-0.15, 1.9, 35.47], [3.01, 5.44, 34.74], [-0.57, 5.73, 34.75], [-2.64, 1.43, 34.33], [1.11, 4.1, 34.33], [-1.42, 3.71, 34.05], [-0.09, 1.84, 32.73], [-0.2, 5.99, 32.44], [2.71, 5.19, 32.41], [0.76, 3.85, 32.08], [-2.28, 1.65, 31.9], [-1.43, 3.78, 31.28], [1.0, 2.57, 30.11], [-0.97, 1.21, 29.97], [0.85, 5.23, 30.25], [-3.37, 2.31, 29.9], [-1.27, 3.85, 28.86], [-2.04, 1.91, 27.76], [0.98, 4.02, 28.17], [2.82, 5.35, 27.96], [0.13, 6.18, 28.22], [0.23, 2.0, 27.41]], "relaxed_positions_A": [[-5.96, 9.73, 7.04], [-7.95, 5.52, 8.06], [-5.96, 8.53, 8.4], [-7.95, 8.25, 8.39], [-5.96, 6.94, 9.58], [-5.96, 9.78, 9.81], [-7.95, 8.4, 11.11], [-5.96, 5.61, 11.07], [-7.95, 5.62, 11.09], [-5.96, 9.83, 12.49], [-5.96, 7.02, 12.49], [-7.95, 5.62, 13.9], [-5.96, 8.43, 13.9], [-7.95, 8.43, 13.9], [-5.96, 7.02, 15.3], [-5.96, 9.83, 15.3], [-7.95, 8.43, 16.71], [-5.96, 5.62, 16.71], [-7.95, 5.62, 16.71], [-5.96, 9.83, 18.11], [-5.96, 7.02, 18.11], [-7.95, 5.62, 19.52], [-5.96, 8.43, 19.52], [-7.95, 8.43, 19.52], [-5.93, 7.01, 20.88], [-5.97, 9.86, 20.85], [-7.91, 8.42, 22.23], [-5.96, 5.61, 22.29], [-7.93, 5.63, 22.23], [-5.89, 9.82, 23.54], [-5.97, 6.95, 23.65], [-7.97, 5.7, 24.96], [-5.87, 8.4, 25.02], [-7.8, 8.44, 24.72], [-5.72, 9.96, 26.08], [-5.96, 4.11, 7.04], [-3.98, 5.52, 8.06], [-5.96, 2.91, 8.4], [-3.98, 8.25, 8.39], [-1.99, 6.94, 9.58], [-5.96, 4.16, 9.81], [-3.98, 8.4, 11.11], [-1.99, 5.61, 11.07], [-3.98, 5.62, 11.09], [-5.96, 4.21, 12.49], [-1.99, 7.02, 12.49], [-3.97, 5.62, 13.9], [-1.99, 8.43, 13.9], [-3.97, 8.43, 13.9], [-1.99, 7.02, 15.3], [-5.96, 4.21, 15.3], [-3.97, 8.43, 16.71], [-1.99, 5.62, 16.71], [-3.97, 5.62, 16.71], [-5.96, 4.21, 18.11], [-1.99, 7.02, 18.11], [-3.97, 5.62, 19.52], [-1.99, 8.43, 19.52], [-3.97, 8.43, 19.52], [-1.96, 7.02, 20.96], [-5.94, 4.2, 20.91], [-3.96, 8.43, 22.24], [-1.98, 5.6, 22.39], [-3.94, 5.59, 22.33], [-5.94, 4.2, 23.78], [-1.85, 6.96, 23.93], [-4.12, 5.67, 25.02], [-2.21, 8.5, 25.31], [-3.97, 8.19, 24.67], [-7.64, 3.63, 26.61], [1.99, 4.11, 7.04], [-7.95, 11.14, 8.06], [1.99, 2.91, 8.4], [-0.0, 2.63, 8.39], [-9.94, 6.94, 9.58], [1.98, 4.16, 9.81], [-0.0, 2.78, 11.11], [-9.93, 5.61, 11.07], [-0.0, 0.01, 11.09], [1.99, 4.21, 12.49], [-9.93, 7.02, 12.49], [0.0, 0.0, 13.9], [1.99, 2.81, 13.9], [0.0, 2.81, 13.9], [-9.93, 7.02, 15.3], [1.99, 4.21, 15.3], [0.0, 2.81, 16.71], [-9.93, 5.62, 16.71], [0.0, 0.0, 16.71], [1.99, 4.21, 18.11], [-9.93, 7.02, 18.11], [0.0, 0.0, 19.52], [1.99, 2.81, 19.52], [0.0, 2.81, 19.52], [-9.95, 7.03, 20.9], [1.97, 4.2, 20.95], [-0.03, 2.78, 22.38], [-9.92, 5.62, 22.26], [3.94, 5.63, 22.33], [1.9, 4.2, 23.82], [-9.95, 7.06, 23.73], [-7.71, 11.1, 25.02], [-9.63, 8.47, 25.16], [-0.22, 2.58, 25.75], [-10.26, 7.2, 26.6], [-1.99, 4.11, 7.04], [-0.0, 5.52, 8.06], [-1.99, 2.91, 8.4], [-3.98, 2.63, 8.39], [-1.99, 1.32, 9.58], [-1.99, 4.16, 9.81], [-3.98, 2.78, 11.11], [1.99, 5.61, 11.07], [-0.0, 5.62, 11.09], [-1.99, 4.21, 12.49], [-1.99, 1.4, 12.49], [0.0, 5.62, 13.9], [-1.99, 2.81, 13.9], [-3.97, 2.81, 13.9], [-1.99, 1.4, 15.3], [-1.99, 4.21, 15.3], [-3.97, 2.81, 16.71], [1.99, 5.62, 16.71], [0.0, 5.62, 16.71], [-1.99, 4.21, 18.11], [-1.99, 1.4, 18.11], [0.0, 5.62, 19.52], [-1.99, 2.81, 19.52], [-3.97, 2.81, 19.52], [-2.01, 1.41, 20.98], [-1.98, 4.2, 20.96], [-3.98, 2.79, 22.38], [1.96, 5.6, 22.37], [-0.01, 5.57, 22.38], [-2.01, 4.12, 23.89], [-2.1, 1.36, 23.94], [-0.03, 5.45, 25.18], [-2.08, 2.74, 25.41], [-4.11, 2.84, 25.78], [-2.62, 4.34, 26.58], [-3.87, 7.42, 39.16], [-1.39, 8.0, 38.86], [-5.24, 5.28, 38.86], [-7.14, 3.97, 39.02], [-3.5, 3.73, 39.02], [-2.67, 5.72, 38.04], [-2.98, 8.25, 36.81], [-4.95, 6.85, 36.8], [-0.53, 7.11, 36.8], [-4.69, 4.16, 36.8], [-2.7, 5.76, 35.59], [-3.51, 3.69, 34.86], [-7.1, 3.98, 34.86], [-5.19, 5.29, 34.45], [-1.44, 7.97, 34.44], [-3.97, 7.57, 34.16], [-2.64, 5.71, 32.85], [-6.71, 4.23, 32.53], [-3.85, 3.41, 32.52], [-1.8, 7.74, 32.12], [-4.83, 5.55, 32.1], [-4.0, 7.62, 31.38], [-1.6, 6.37, 30.24], [-3.58, 4.98, 30.16], [-5.74, 3.41, 30.18], [-5.99, 6.08, 30.15], [-3.97, 7.58, 28.95], [-4.85, 5.59, 28.07], [-1.75, 7.72, 28.17], [-3.85, 3.45, 27.61], [-6.72, 4.3, 27.92], [-2.56, 5.57, 27.92], [-10.49, 5.54, 39.16], [-8.02, 6.12, 38.86], [-7.89, 9.02, 38.86], [-9.79, 7.72, 39.02], [-6.15, 7.48, 39.02], [-5.32, 9.47, 38.04], [-9.6, 6.38, 36.81], [-7.6, 10.6, 36.8], [-7.15, 5.23, 36.8], [-7.34, 7.91, 36.8], [-5.35, 9.51, 35.59], [-6.16, 7.43, 34.86], [-9.75, 7.72, 34.86], [-7.84, 9.04, 34.45], [-8.06, 6.1, 34.44], [-10.59, 5.7, 34.16], [-5.29, 9.45, 32.85], [-9.36, 7.96, 32.54], [-6.51, 7.17, 32.54], [-8.4, 5.84, 32.1], [-7.48, 9.3, 32.1], [-10.62, 5.74, 31.36], [-8.22, 4.49, 30.16], [-6.2, 8.72, 30.18], [-8.45, 7.14, 30.19], [-8.65, 9.81, 30.17], [-10.62, 5.7, 28.88], [-7.46, 9.29, 28.16], [-8.43, 5.9, 28.16], [-6.51, 7.15, 27.94], [-9.39, 8.06, 27.91], [-5.19, 9.36, 27.65], [-1.22, 3.67, 39.16], [1.25, 4.25, 38.86], [-2.59, 1.53, 38.86], [-0.52, 5.85, 39.02], [3.12, 5.61, 39.02], [-0.02, 1.97, 38.04], [-0.33, 4.5, 36.81], [-2.3, 3.11, 36.8], [2.12, 3.36, 36.8], [1.94, 6.03, 36.8], [-0.05, 2.02, 35.59], [3.11, 5.56, 34.86], [-0.48, 5.85, 34.86], [-2.54, 1.55, 34.45], [1.21, 4.22, 34.44], [-1.32, 3.83, 34.16], [0.01, 1.96, 32.85], [-0.1, 6.11, 32.54], [2.76, 5.31, 32.54], [0.88, 3.96, 32.11], [-2.2, 1.79, 32.06], [-1.34, 3.86, 31.4], [1.03, 2.59, 30.14], [-0.95, 1.21, 30.14], [0.8, 5.22, 30.21], [-3.36, 2.32, 30.07], [-1.34, 3.85, 28.99], [-2.13, 1.85, 27.99], [0.79, 3.99, 28.11], [2.72, 5.23, 27.99], [0.03, 6.14, 28.17], [0.11, 1.88, 27.57]], "largest_force_eV_per_A": 0.037}, "notes_on_the_results": {"warnings": ["KMgH₃'s bare levels, and so the dipole, are those of its partly filled plane, and may be far from a real surface's. So may the line-up, where the crystals hardly bond.", "The joined cell has rearranged, moving an atom of H in KMgH₃ by 2.7 Å, and another search could end elsewhere.", "The crystals have begun to react or mix, and the values include that. These atoms have lost at least half of their shortest bonds to their own crystal, and are bonded to the other: 1 H of KMgH₃ (from Mg to V)."]}, "run_times": ["structure search with the learned potential PET-MAD and D3 (236 atoms): 538 s on 16 vCPUs (AMD EPYC).", "r²SCAN+rVV10 potentials and edges of a bulk crystal in our DFT code (5 atoms): 7 s on 16 vCPUs (AMD EPYC).", "HSE06 band edges of a bulk crystal in our DFT code (5 atoms): 4 s on 16 vCPUs (Intel Xeon).", "r²SCAN+rVV10 relaxation of a slab in our DFT code, 3 runs (96 to 236 atoms): 146 to 1,574 s each on 16 vCPUs (Intel Xeon).", "r²SCAN+rVV10 single point of a slab in our DFT code (236 atoms): 287 s on 60 vCPUs (AMD EPYC).", "r²SCAN+rVV10 single point of a slab in our DFT code, 2 runs (96 to 140 atoms): 199 to 262 s each on 16 vCPUs (Intel Xeon)."]}